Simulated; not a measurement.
{"formula": "FrLa2AgS4", "space_group": "Cmcm", "property": "effective masses", "method": {"name": "r²SCAN+rVV10 without spin–orbit coupling or phonons, as the bare bands' conductivity masses, averaged over each edge's carriers at 300 K", "program": "The DFT code and BoltzTraP2 26.3.1", "known_error": "In our tests against HSE06 with spin–orbit coupling, r²SCAN's mean masses were 8% off for the electrons of 12 semiconductors and 13% off for the holes of nine, which were mostly too light."}, "notes": ["A carrier's mass is the harmonic mean over directions.", "The distance to the next band is the least at one k-point, among the states within 0.1 eV of the edge.", "Spin–orbit coupling on its heavy atoms can change the masses markedly.", "Coordinates of k are in the reciprocal axes of the conventional cell.", "The remaining notes are on the crystal's structure and ground state.", "Nearly all the compounds of Fr from which the hull is built are copies of like elements' compounds, so a missing competing phase is likelier than usual.", "r²SCAN+rVV10 puts Cu's and Ag's filled d levels too high, so such a compound's gap is typically 0.6 to 1.1 eV too narrow, and can close."], "structure": {"cell": {"a": 4.282, "b": 14.565, "c": 14.63}, "sites": [["Fr", "4c", 0, 0.1101, 0.25], ["Ag", "4c", 0, 0.8333, 0.25], ["La", "8f", 0, 0.3674, 0.0617], ["S", "4a", 0, 0, 0], ["S", "4c", 0, 0.4258, 0.25], ["S", "8f", 0, 0.2573, 0.6016]], "relaxed_in": "r²SCAN+rVV10", "starting_structure": "a guess, made by putting other elements into another crystal's structure, with its cell estimated from like compounds, by learned potentials and a fit to DFT's volumes"}, "values": {"electron_mass_mₑ": 0.91, "electron_masses_by_direction_mₑ": {"along a": 0.47, "along b": 1.2, "along c": 2.7}, "electron_density_of_states_mass_mₑ": 1.1, "effective_density_of_conduction_states_at_300_K_per_cm3": 2.9e+19, "conduction_bottom_at": "zone-boundary point k = (0, 1, 0)", "distance_to_the_next_conduction_band_eV": 0.0, "hole_mass_mₑ": 1.8, "hole_masses_by_direction_mₑ": {"along a": 0.99, "along c": 2.9, "along b": 3.1}, "hole_density_of_states_mass_mₑ": 2.7, "effective_density_of_valence_states_at_300_K_per_cm3": 1.1e+20, "valence_top_at": "zone-boundary point k = (0, 1, 0)", "distance_to_the_next_valence_band_eV": 0.0}, "ground_state": {"method": "r²SCAN+rVV10", "program": "dft", "energy_above_hull_meV_per_atom": 0, "magnetic_order": "none"}, "run_times": {"this_property": ["r²SCAN+rVV10 single point with band energies, 6 runs (16 atoms, 24 k-points): from 18 s (bands at 40 k-points) to 48 s (bands at 320 k-points) on 16 vCPUs (AMD EPYC), summing to 3.3 min.", "r²SCAN+rVV10 single point with band energies (16 atoms, 24 k-points, bands at 1 k-point): 69 s on 4 vCPUs (Intel Xeon).", "BoltzTraP2, band interpolation and Boltzmann transport (16 atoms, 7 bands, 460 irreducible k-points): 21 s on 4 vCPUs (AMD EPYC).", "Together these used 59 vCPU-minutes."]}}